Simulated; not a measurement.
{"formula": "Mg3Au2In3", "space_group": "P-62m", "property": "Bader charges", "method": {"name": "r²SCAN, with Bader's analysis of the density", "program": "our DFT code", "known_error": "In our tests on over 100 crystals, our DFT code's and VASP's mean charges of an element differed by 0.01 e in the median, and by about 0.3 e at most, in perchlorates, where our DFT code's match a calculation with all the electrons."}, "notes": ["A Bader charge is not an oxidation state: in a salt it's usually smaller, and in an alloy it also counts how the atoms share the space.", "Our own script averages the atoms' charges, and gives any maximum of the density on a bond between two like atoms of a non-metal or metalloid to those atoms.", "Electrons between the atoms, as in an electride, count as an atom's unless the density has a maximum there.", "The values leave out spin–orbit coupling."], "structure": {"cell": {"a": 7.611, "c": 3.289}, "sites": [["Mg", "3f", 0.4085, 0, 0], ["Au", "2d", "1/3", "2/3", 0.5], ["In", "3g", 0.7604, 0, 0.5]], "relaxed_in": "r²SCAN", "starting_structure": "a guess, made by putting other elements into another crystal's structure, and relaxing or resizing it with learned potentials"}, "values": {"mean_charges_e": {"Mg": 1.59, "Au": -1.83, "In": -0.37}, "mean_basin_volumes_Å3": {"Mg": 6.4, "Au": 31.3, "In": 27.8}}, "ground_state": {"method": "r²SCAN", "program": "our DFT code", "energy_above_hull_meV_per_atom": 22, "magnetic_order": "none"}, "run_times": {"this_property": ["Our DFT code, r²SCAN single point with Bader charges (8 atoms, 735 k-points): 17 s on 4 vCPUs (AMD EPYC)."]}}